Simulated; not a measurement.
{"property": "segregation of a dopant, solute or vacancy to a planar fault", "host": "ZnS", "host_structure": "zinc-blende", "fault": "intrinsic stacking fault on (1 1 1)", "guest": "interstitial Cu, at a charge of +1", "series": ["Interstitials at the intrinsic stacking fault on (1 1 1) in zinc-blende ZnS"], "definition": "A segregation energy is that of the cell with the guest at a site, less that with it at the reference, 10.5 Å from the fault's middle. A negative one means that the fault binds the guest. The cell has a uniform background of opposite charge, and no free carriers. The record is for this charge alone, which needn't be the stable one. The fault is polar: in r²SCAN an electron's potential energy steps by +0.022 eV across it, as the height rises towards the cation face. So a positive guest lies 0.022 eV higher anywhere below the fault, until free carriers screen the step. Its energies are shifted to count from the crystal on the other side, with the repeated cell's own field taken out. Every method takes r²SCAN's step, so they agree more than they otherwise would.", "method": "r²SCAN, with plane waves and PAW, in a fixed periodic cell of 192 sites, in which the faults lie 25 Å apart and the guest 13.2 Å from its images. The learned potential PET-MAD, which knows no charge, relaxed 31 starts, in the empty spheres and bonds near the fault and far from it. r²SCAN relaxed every atom from 20 starts, among them the potential's lowest forms, shaken and without symmetry. The plane waves faded out smoothly about a cutoff of 450 eV, with Gaussian smearing of 0.01 eV, and energies are taken to zero width. The k-mesh was 2×2×1, shifted off Γ. The DFT code's search for lower electronic states ran on each final structure, and included magnetic ones. HSE06 and PBEsol repeated the main sites as single points on r²SCAN's structures, at 360 and 360 eV. The structures were scaled by 0.994 for PBEsol, which brings the pure host to that functional's own volume. There is no spin–orbit coupling, and no vibration or temperature. Neighbours are listed out to 2.85 Å, or to 1.22 times the nearest one's distance if that is more.", "known_errors": "No segregation energy has been checked against a measurement. Wider or longer cells moved ten guests' energies by 0.003 eV (3%) on average, and at most by 0.019. A search with about three times the starts, and harder shakes, changed one of 32 cases drawn at random by over 0.01 eV: an interstitial H, by 0.08. None of those guests had a lone pair.", "segregation_energy_on_the_lowest_site_found_in_the_fault's_own_layers_eV": {"r2SCAN": 0.095, "HSE06": 0.181, "PBEsol": 0.123}, "agreement": "The methods agree on the sign. They span 0.086, or 65% of their mean size.", "lowest_site_near_the_fault": {"height_ang": 5.06, "segregation_energy_eV": {"r2SCAN": -0.003, "HSE06": -0.007, "PBEsol": -0.002}}, "sites": [{"height_ang": -0.45, "segregation_energy_eV": {"r2SCAN": 0.095, "HSE06": 0.181, "PBEsol": 0.123}, "r2SCAN": {"neighbours_ang": "3 S at 2.248, 3 Zn at 2.529", "bader_charge_e": 0.43, "gap_on_a_mesh_that_misses_the_band_edges_eV": 3.12}}, {"height_ang": -1.54, "segregation_energy_eV": {"r2SCAN": 0.213}, "r2SCAN": {"neighbours_ang": "1 S at 2.239, 2 S at 2.262, 1 Zn at 2.415, 2 Zn at 2.472", "bader_charge_e": 0.42, "gap_on_a_mesh_that_misses_the_band_edges_eV": 3.14}}, {"height_ang": 1.58, "segregation_energy_eV": {"r2SCAN": 0.205}, "r2SCAN": {"neighbours_ang": "1 S at 2.238, 2 S at 2.263, 1 Zn at 2.416, 2 Zn at 2.470", "bader_charge_e": 0.42, "gap_on_a_mesh_that_misses_the_band_edges_eV": 3.15}}, {"height_ang": 2.64, "segregation_energy_eV": {"r2SCAN": 0.096}, "r2SCAN": {"neighbours_ang": "3 S at 2.249, 3 Zn at 2.535", "bader_charge_e": 0.43, "gap_on_a_mesh_that_misses_the_band_edges_eV": 3.11}}, {"height_ang": -4.3, "segregation_energy_eV": {"r2SCAN": 0.014}, "r2SCAN": {"neighbours_ang": "1 S at 2.351, 3 S at 2.359, 3 Zn at 2.783, 3 Zn at 2.799", "bader_charge_e": 0.48, "gap_on_a_mesh_that_misses_the_band_edges_eV": 3.12}}, {"height_ang": 5.06, "segregation_energy_eV": {"r2SCAN": -0.003, "HSE06": -0.007, "PBEsol": -0.002}, "r2SCAN": {"neighbours_ang": "4 S at 2.357, 3 Zn at 2.787, 3 Zn at 2.792", "bader_charge_e": 0.48, "gap_on_a_mesh_that_misses_the_band_edges_eV": 3.13}}, {"height_ang": -10.52, "role": "the reference", "stands_at_eV": 0.022, "r2SCAN": {"neighbours_ang": "1 S at 2.353, 3 S at 2.358, 3 Zn at 2.785, 3 Zn at 2.794", "bader_charge_e": 0.48, "gap_on_a_mesh_that_misses_the_band_edges_eV": 3.08}}, {"height_ang": 11.28, "segregation_energy_eV": {"r2SCAN": 0.0}, "r2SCAN": {"neighbours_ang": "2 S at 2.354, 2 S at 2.360, 2 Zn at 2.783, 1 Zn at 2.786, 2 Zn at 2.793, 1 Zn at 2.798", "bader_charge_e": 0.48, "gap_on_a_mesh_that_misses_the_band_edges_eV": 3.08}}], "clean_fault_r2SCAN": {"energy_mJ_per_m2": 12.4, "expansion_along_the_normal_ang": 0.019, "volume_for_each_site_ang3": 19.59}, "perfect_crystal_r2SCAN": {"space_group": "F-43m (216)", "unstrained_cell_to_which_the_indices_refer": {"a_ang": 5.39, "b_ang": 5.39, "c_ang": 5.39, "alpha": 90.0, "beta": 90.0, "gamma": 90.0}, "bulk_modulus_at_fixed_shape_and_sites_GPa": 79, "unstrained_gap_eV": 2.71}, "structures_r2SCAN": {"about": "The atoms are those nearest the guest, in Å from it, with z along the fault's normal.", "cell_ang": [[11.435, -6.602, 0.0], [0.0, 13.203, 0.0], [0.0, 0.0, 24.915]], "at_a_height_of_-0.45_ang": ["Cu 0.000 0.000 0.000", "S -1.946 1.124 0.039", "S 0.000 -2.248 0.039", "S 1.946 1.124 0.039", "Zn -2.042 -1.179 0.915", "Zn 0.000 2.358 0.915", "Zn 2.042 -1.179 0.915", "Zn -1.928 1.114 -2.340", "Zn 0.000 -2.227 -2.340", "Zn 1.928 1.113 -2.340", "S -1.907 -1.101 -3.068", "S 0.000 2.202 -3.068", "S 1.907 -1.101 -3.068", "S -1.915 -1.105 3.208", "S 0.000 2.211 3.208", "S 1.915 -1.105 3.208"], "at_the_reference": ["Cu 0.000 0.000 0.000", "S 0.000 0.000 -2.353", "S -1.924 -1.111 0.793", "S 0.000 2.221 0.793", "S 1.924 -1.111 0.793", "Zn -1.970 -1.138 -1.606", "Zn 0.000 2.275 -1.606", "Zn 1.970 -1.138 -1.606", "Zn 1.970 1.137 1.623", "Zn -1.970 1.137 1.623", "Zn 0.000 -2.275 1.623"]}, "run_times": ["r²SCAN relaxation of the perfect crystal, in the DFT code (2 atoms): 7 s on 8 vCPUs (AMD EPYC).", "r²SCAN relaxation of a fault, with single points of it and of the perfect crystal, in the DFT code, 2 runs (16 to 28 atoms): 29 to 82 s each on 16 vCPUs (AMD EPYC).", "a search of a guest's sites and forms on the learned potential PET-MAD (192 atoms): 152 s on 16 vCPUs (Intel Xeon).", "r²SCAN runs of the wide cell without a guest, in the DFT code, 2 runs (192 atoms): 37 to 81 s each on 16 vCPUs (AMD EPYC, AMD EPYC 9755).", "r²SCAN relaxation and single point of a guest at one site, in the DFT code, 20 runs (193 atoms): 624 to 894 s each on 16 vCPUs (AMD EPYC 9755, Intel Xeon 6975P-C).", "HSE06 single points on r²SCAN's structures, in the DFT code (193 atoms): 65 s on one H100.", "PBEsol search for the perfect crystal's volume, in the DFT code (2 atoms): 4 s on 8 vCPUs (AMD EPYC).", "PBEsol single points on r²SCAN's structures, in the DFT code, 3 runs (193 atoms): 192 to 223 s each on 16 vCPUs (AMD EPYC 9755, Intel Xeon 6975P-C)."]}